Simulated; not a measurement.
{"material": "P4₂/nmc HfO₂(001) on P4/nmm LiOH(001)", "family": "junctions of semiconductors and insulators", "design": {"substrate": "LiOH", "film": "HfO2 P4_2/nmc", "fit": 1}, "method": "One abrupt interface between two stoichiometric slabs in vacuum, at 0 K, with the film strained to the substrate. Indices are on the axes of each space group's standard setting. Each crystal was relaxed beforehand in r²SCAN+rVV10 in VASP. The learned potential PET-MAD ranked its faces and endings, and with D3 chose the arrangement, and but for magnetic metals and some other magnets set the film's thinning and inner displacements and each slab's far face, which DFT holds as they are. r²SCAN+rVV10 in our DFT code (PAW, 480 eV, dipole correction) relaxed up to 6 Å on each side of the interface, and the same atoms of each slab alone, for up to three pairs of endings. The values are those of the pair with the highest work of separation less the cost of its two cuts, which is the potential's less what the bare slabs gain in DFT. Band edges are those of the unstrained bulk crystals in HSE06, plus any spin–orbit shift from r²SCAN in VASP, lined up by the atoms' potentials in each slab's middle, and followed to the interface along any field there.", "check_against_measurements": {"summary": "The valence offsets were compared with published measurements on 103 pairs, whatever face was measured, and the conduction offsets on 40, many of them derived from measured gaps. They were 0.91 and 0.93 eV off (root mean square). Half of the valence offsets were within 0.38 eV, but 19 missed by over 1 eV, and the worst by 3.9 eV. Sorted afterwards, those with a face that is said to be made neutral by a partly filled plane, or with a warning of a field, did no better than predicting no change, and those with a gap of over 6 eV were about 1.2 eV off. The work and the dipole are unchecked. About a fifth of the library was added after this comparison: most of its magnets, ordered alloys and semimetals, every crystal of over 24 atoms, and those with Pr, Nd or a noble gas.", "properties": {"valence offset": {"bar": "missed, with a mean error in a change of 0.92 eV, against a bar of 0.35 and 1.76 for predicting no change", "least_change_taken_as_resolved": "0.95 eV"}, "conduction offset": {"bar": "missed, with a mean error in a change of 0.70 eV, against a bar of 0.35 and 1.42 for predicting no change", "least_change_taken_as_resolved": "0.95 eV"}}}, "warnings": ["Nothing tests how far the two crystals would react in time, or whether this interface could be grown. Other faces, endings or oxygen contents can give very different values."], "substrate": {"formula": "LiOH", "space_group": "P4/nmm", "lattice_lengths_A": [3.505, 3.505, 4.086], "face": "(001)", "cells_in_the_ending": 1, "outer_planes_before_relaxing": "H, O at 1.0 Å, Li₂ at 1.8 Å, O at 2.6 Å", "on_the_relaxed_bare_face": "each element's outermost atom lies at a depth of 0.0 Å for H, 1.0 Å for O and 1.8 Å for Li", "hse06_gap_eV": 6.19, "r2scan_rvv10_gap_without_spin_orbit_coupling_eV": 4.93, "spin_orbit_coupling_included": false, "bare_ionisation_energy_eV": 6.0, "bare_electron_affinity_eV": -0.18}, "film": {"formula": "HfO2", "space_group": "P4_2/nmc", "lattice_lengths_A": [3.564, 3.564, 5.152], "face": "(001)", "cells_in_the_ending": 1, "outer_planes_before_relaxing": "O, Hf at 1.0 Å, O at 2.1 Å, O at 2.6 Å", "on_the_relaxed_bare_face": "each element's outermost atom lies at a depth of 0.0 Å for O and 1.0 Å for Hf", "note": "The lattice lengths are the unstrained crystal's, and the bare levels the strained film's.", "hse06_gap_eV": 6.3, "r2scan_rvv10_gap_without_spin_orbit_coupling_eV": 5.16, "spin_orbit_coupling_included": true, "bare_ionisation_energy_eV": 9.1, "bare_electron_affinity_eV": 2.79}, "fit": "1 cell of HfO₂(001) on 1 of LiOH(001), with [010] along [100], in 12.3 Å² and 51 atoms; the film is strained by −1.7% and −1.7% in the plane and +1.0% along its normal", "values": {"valence_offset_eV": 0.62, "conduction_offset_eV": 0.74, "work_of_separation_J_per_m2": 0.66, "shortest_distance_across_A": 1.62, "interface_dipole_eV": 3.71, "alignment": "staggered (type II), with the lower conduction edge in LiOH and the higher valence edge in HfO₂"}, "standard_errors": {}, "definitions": {"valence_offset_eV": "The film's valence edge less the substrate's.", "conduction_offset_eV": "The film's conduction edge less the substrate's.", "work_of_separation_J_per_m2": "The energy to part the interface into two relaxed slabs, with the film still strained.", "shortest_distance_across_A": "The shortest distance between an atom of the substrate and one of the film.", "interface_dipole_eV": "How far joining raises the film's levels against the substrate's, from where a common vacuum level puts them."}, "search": ["the learned potential PET-MAD, with D3's dispersion, relaxed 32 placings, and has a work of separation of 0.71 J/m² for this one", "LiOH ends, before relaxing and in one cell of its face, in H, O at 1.0 Å, Li₂ at 1.8 Å, O at 2.6 Å", "HfO₂ ends, before relaxing and in one cell of its face, in O, Hf at 1.0 Å, O at 2.1 Å, O at 2.6 Å"], "other_endings": [], "bonding": "shortest distance across 1.62 Å (O–H, the film's atom first); contacts within 1.17 times their covalent radii and 0.7 Å of both atoms' shortest: Hf–O 8.1 per nm² at 2.37 Å, Hf–Li 8.1 per nm² at 3.05 Å", "structure": {"cell_A": [[3.505, 0.0, 0.0], [0.0, 3.505, 0.0], [0.0, 0.0, 51.2]], "symbols": "H O Li Li O H H O Li Li O H H O Li Li O H H O Li Li O H H O Li Li O H O Hf O O Hf O O Hf O O Hf O O Hf O O Hf O O Hf O", "substrate_atoms": 30, "positions_from_the_learned_potential_A": [[3.5, 1.74, 6.72], [0.0, 1.75, 7.67], [0.0, 3.5, 8.51], [1.75, 1.75, 8.51], [1.76, 3.5, 9.35], [1.74, 3.49, 10.31], [3.5, 1.75, 10.79], [0.0, 1.75, 11.75], [0.0, 0.0, 12.59], [1.75, 1.75, 12.59], [1.75, 0.0, 13.44], [1.75, 0.0, 14.4], [0.0, 1.75, 14.87], [0.0, 1.75, 15.84], [0.0, 0.0, 16.68], [1.75, 1.75, 16.68], [1.75, 0.0, 17.52], [1.75, 0.0, 18.49], [0.0, 1.75, 18.96], [0.0, 1.75, 19.92], [0.0, 0.0, 20.77], [1.75, 1.75, 20.77], [1.75, 0.0, 21.61], [1.74, 3.5, 22.57], [3.41, 1.68, 23.01], [3.43, 1.68, 23.97], [3.47, 3.44, 24.77], [1.65, 1.72, 24.86], [1.68, 3.35, 25.79], [2.23, 0.55, 26.23], [2.22, 3.14, 44.48], [0.46, 3.14, 43.52], [0.47, 1.39, 42.55], [2.21, 3.14, 41.85], [2.2, 1.39, 40.85], [0.44, 1.39, 39.83], [2.2, 3.15, 39.26], [0.44, 3.15, 38.22], [0.44, 1.39, 37.17], [2.2, 3.15, 36.68], [2.2, 1.39, 35.62], [0.44, 1.39, 34.57], [2.2, 3.15, 34.08], [0.44, 3.15, 33.02], [0.46, 1.39, 31.99], [2.21, 3.15, 31.43], [2.19, 1.39, 30.4], [0.44, 1.47, 29.39], [2.17, 3.21, 28.76], [0.43, 3.11, 27.77], [3.46, 1.4, 26.85]], "relaxed_positions_A": [[3.5, 1.74, 6.72], [0.0, 1.75, 7.67], [0.0, 3.5, 8.51], [1.75, 1.75, 8.51], [1.76, 3.5, 9.35], [1.74, 3.49, 10.31], [3.5, 1.75, 10.79], [0.0, 1.75, 11.75], [0.0, 0.0, 12.59], [1.75, 1.75, 12.59], [1.75, 0.0, 13.44], [1.75, 0.0, 14.4], [0.0, 1.75, 14.87], [0.0, 1.75, 15.84], [0.0, 0.0, 16.68], [1.75, 1.75, 16.68], [1.75, 0.0, 17.52], [1.75, 0.0, 18.49], [0.0, 1.75, 18.96], [0.0, 1.75, 19.92], [0.0, 0.0, 20.77], [1.75, 1.75, 20.77], [1.75, 0.0, 21.61], [1.75, 3.51, 22.57], [3.41, 1.68, 23.01], [3.42, 1.69, 23.97], [3.46, 3.44, 24.79], [1.65, 1.72, 24.88], [1.68, 3.36, 25.79], [2.22, 0.56, 26.24], [2.22, 3.14, 44.5], [0.47, 3.14, 43.53], [0.47, 1.39, 42.56], [2.22, 3.14, 41.86], [2.2, 1.39, 40.86], [0.45, 1.39, 39.85], [2.2, 3.15, 39.27], [0.45, 3.15, 38.23], [0.45, 1.39, 37.18], [2.2, 3.14, 36.69], [2.2, 1.39, 35.63], [0.45, 1.39, 34.58], [2.2, 3.14, 34.09], [0.45, 3.15, 33.03], [0.46, 1.39, 31.99], [2.21, 3.15, 31.45], [2.2, 1.39, 30.42], [0.45, 1.46, 29.4], [2.17, 3.2, 28.78], [0.43, 3.11, 27.79], [3.46, 1.4, 26.87]], "largest_force_eV_per_A": 0.05}, "notes_on_the_results": {"warnings": ["In the slab of HfO₂, the elements' potentials have shifted from the bulk's by amounts that differ by 0.28 eV, and their mean places its edges."]}, "run_times": ["structure search with the learned potential PET-MAD and D3 (51 atoms): 234 s on 16 vCPUs (AMD EPYC).", "r²SCAN+rVV10 potentials and edges of a bulk crystal in our DFT code, 2 runs (6 atoms): 3 to 4 s each on 16 vCPUs (AMD EPYC).", "HSE06 band edges of a bulk crystal in our DFT code, 2 runs (6 atoms): 5 to 7 s each on 16 vCPUs (AMD EPYC).", "r²SCAN+rVV10 relaxation of a slab in our DFT code, 3 runs (21 to 51 atoms): 18 to 60 s each on 16 vCPUs (AMD EPYC).", "r²SCAN+rVV10 single point of a slab in our DFT code, 3 runs (21 to 51 atoms): 6 to 27 s each on 16 vCPUs (AMD EPYC, Intel Xeon)."]}